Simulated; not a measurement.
{"material": "Pnma NiGe(001) on P4/nmm SnO(001)", "family": "metals on semiconductors and insulators", "design": {"substrate": "SnO", "film": "NiGe", "fit": 1}, "method": "One abrupt interface between two stoichiometric slabs in vacuum, at 0 K, with the film strained to the substrate. Indices are on the axes of each space group's standard setting. Each crystal was relaxed beforehand in r²SCAN+rVV10 in VASP. The learned potential PET-MAD ranked its faces and endings, and with D3 chose the arrangement, and but for magnetic metals and some other magnets set the film's thinning and inner displacements and each slab's far face, which DFT holds as they are. r²SCAN+rVV10 in our DFT code (PAW, 480 eV, dipole correction) relaxed up to 6 Å on each side of the interface, and the same atoms of each slab alone, for up to three pairs of endings. The values are those of the pair with the highest work of separation less the cost of its two cuts, which is the potential's less what the bare slabs gain in DFT. Band edges are those of the unstrained bulk crystals in HSE06, plus any spin–orbit shift from r²SCAN in VASP, lined up by the atoms' potentials in each slab's middle, and followed to the interface along any field there.", "check_against_measurements": {"summary": "The barriers were compared with published measurements on 249 pairs, whatever face was measured and with a pair's two barriers related by its measured gap, and were 0.45 eV off for electrons and 0.53 for holes (root mean square), with the largest misses on wide gaps. Their differences between two substrates under one metal beat predicting none, though for electrons only narrowly without the gaps of over 5 eV, but those between two metals on one substrate didn't: they were 0.44 eV off against 0.38, though 70% of those measured at 0.2 eV or more had the right sign. The works were compared with those of 62 pairs, mostly from liquid drops on ceramics or glass and then raised by 28% (the median by which the solid metals' calculated surface energies exceed their liquids' measured surface tensions), and were 0.76 J/m² too high on average, most of all on nitrides, SiC and diamond, and their differences were worse than predicting none (1.04 against 0.54 J/m²). The dipole is unchecked. Where two metals' barriers were calculated to differ by 0.65 eV or more, the measured difference was typically a third of that, so a ranking of metals is the calculation's, and may not hold in real contacts. The 25 electron barriers that were calculated at 0.6 eV or less, with 1.5 eV or more for holes, were 0.5 eV too low on average. About a fifth of the library was added after this comparison: most of its magnets, ordered alloys and semimetals, every crystal of over 24 atoms, and those with Pr, Nd or a noble gas. Eleven electron barriers with those metals, seven of them Cr's, were then 0.77 eV off, or 0.43 without Cr on BN, which was 2.2 eV too low. Three more were stopped unfinished.", "properties": {"electron barrier": {"bar": "missed, with an error in a change of substrate of 0.63 eV, against a bar of 0.40 and 1.31 for predicting no change", "least_change_taken_as_resolved": "0.65 eV"}, "hole barrier": {"bar": "missed, with an error in a change of substrate of 0.80 eV, against a bar of 0.40 and 1.71 for predicting no change", "least_change_taken_as_resolved": "0.8 eV"}}, "failed": {"a barrier's change between two metals on one substrate": "an error of 0.44 eV, against a bar of 0.40 and 0.38 for predicting no change", "work of separation": "an error in a change of 1.04 J/m², against a bar of 0.45 and 0.54 for predicting no change"}}, "known_limit": "Against measurements of liquid metals on crystals with a gap, this method's works of separation did worse than predicting no change. They are those of ideal, clean faces, and can be many times the measured ones, above all on diamond, SiC and nitrides.", "warnings": ["Nothing tests how far the two crystals would react in time, or whether this interface could be grown. Other faces, endings or oxygen contents can give very different values."], "caution": "Some of these results are doubtful; see the notes after them.", "substrate": {"formula": "SnO", "space_group": "P4/nmm", "lattice_lengths_A": [3.797, 3.797, 4.771], "face": "(001)", "cells_in_the_ending": 1, "outer_planes_before_relaxing": "Sn, O₂ at 1.2 Å, Sn at 2.3 Å", "on_the_relaxed_bare_face": "each element's outermost atom lies at a depth of 0.0 Å for Sn and 1.2 Å for O", "hse06_gap_eV": 0.24, "r2scan_rvv10_gap_without_spin_orbit_coupling_eV": -0.01, "spin_orbit_coupling_included": true, "bare_ionisation_energy_eV": 4.37, "bare_electron_affinity_eV": 4.13}, "film": {"formula": "NiGe", "space_group": "Pnma", "lattice_lengths_A": [5.315, 3.426, 5.777], "face": "(001)", "cells_in_the_ending": 1, "outer_planes_before_relaxing": "Ge, Ni at 0.6 Å, Ni at 1.3 Å, Ge at 1.9 Å", "on_the_relaxed_bare_face": "each element's outermost atom lies at a depth of 0.0 Å for Ge and 0.5 Å for Ni", "note": "The lattice lengths are the unstrained crystal's, and the bare levels the strained film's.", "bare_work_function_eV": 4.41}, "fit": "3 cells of NiGe(001) on 4 of SnO(001), with [100] along [110], in 57.7 Å² and 128 atoms; the film is strained by +4.5% and +1.0% in the plane and −3.4% along its normal", "values": {"electron_barrier_eV": -0.26, "hole_barrier_eV": 0.5, "work_of_separation_J_per_m2": 0.79, "shortest_distance_across_A": 2.61, "interface_dipole_eV": 0.54}, "standard_errors": {"electron_barrier_eV": 0.26, "hole_barrier_eV": 0.26, "interface_dipole_eV": 0.26}, "definitions": {"electron_barrier_eV": "The substrate's conduction edge less the Fermi level.", "hole_barrier_eV": "The Fermi level less the substrate's valence edge.", "work_of_separation_J_per_m2": "The energy to part the interface into two relaxed slabs, with the film still strained.", "shortest_distance_across_A": "The shortest distance between an atom of the substrate and one of the film.", "interface_dipole_eV": "How far joining raises the film's levels against the substrate's, from where a common vacuum level puts them.", "standard_errors": "Rough allowances for tied endings, a field in a slab, charge in r²SCAN's bands or a semimetal's gap on the k-mesh. They aren't statistical, and leave out the method's own error."}, "search": ["the learned potential PET-MAD, with D3's dispersion, relaxed 32 placings, and has a work of separation of 0.75 J/m² for this one", "SnO ends, before relaxing and in one cell of its face, in Sn, O₂ at 1.2 Å, Sn at 2.3 Å", "NiGe ends, before relaxing and in one cell of its face, in Ge, Ni at 0.6 Å, Ni at 1.3 Å, Ge at 1.9 Å"], "other_endings": [], "bonding": "shortest distance across 2.61 Å (Ni–Sn, the film's atom first); contacts within 1.17 times their covalent radii and 0.7 Å of both atoms' shortest: Ni–Sn 3.5 per nm² at 2.61–2.62 Å, Ge–Sn 5.2 per nm² at 2.69–2.81 Å", "structure": {"cell_A": [[3.797, 3.797, 0.0], [-7.594, 7.594, 0.0], [0.0, 0.0, 48.0]], "symbols": "Sn O O Sn Sn O O Sn Sn O O Sn Sn O O Sn Sn O O Sn Sn O O Sn Sn O O Sn Sn O O Sn Sn O O Sn Sn O O Sn Sn O O Sn Sn O O Sn Sn O O Sn Sn O O Sn Sn O O Sn Sn O O Sn Sn O O Sn Sn O O Sn Sn O O Sn Sn O O Sn Ge Ni Ni Ge Ge Ni Ni Ge Ge Ni Ni Ge Ge Ni Ni Ge Ge Ni Ni Ge Ge Ni Ni Ge Ge Ni Ni Ge Ge Ni Ni Ge Ge Ni Ni Ge Ge Ni Ni Ge Ge Ni Ni Ge Ge Ni Ni Ge", "substrate_atoms": 80, "positions_from_the_learned_potential_A": [[-3.8, 5.7, 7.2], [-0.01, 7.6, 8.37], [-1.9, 5.7, 8.37], [-1.9, 3.8, 9.52], [-3.8, 5.7, 12.11], [-3.8, 3.8, 13.26], [-1.9, 5.7, 13.26], [-1.9, 3.8, 14.41], [-3.8, 5.7, 16.88], [-3.8, 3.8, 18.03], [-1.9, 5.7, 18.03], [-1.9, 3.8, 19.18], [-3.8, 5.7, 21.65], [-3.8, 3.8, 22.8], [-1.9, 5.7, 22.8], [-1.9, 3.8, 23.95], [-3.72, 5.62, 26.55], [-3.78, 3.83, 27.9], [-1.86, 5.75, 27.78], [-1.85, 3.85, 28.96], [-3.8, 9.5, 7.2], [-3.8, 7.6, 8.37], [-1.9, 9.5, 8.37], [-1.9, 7.6, 9.52], [-3.8, 9.49, 12.11], [-3.8, 7.59, 13.26], [-5.7, 5.7, 13.26], [-1.9, 7.59, 14.41], [-3.8, 9.49, 16.88], [-3.8, 7.59, 18.03], [-5.7, 5.7, 18.03], [-1.9, 7.59, 19.18], [-3.8, 9.49, 21.65], [-3.8, 7.59, 22.8], [-5.7, 5.7, 22.8], [-1.9, 7.59, 23.95], [-3.83, 9.44, 26.41], [-3.83, 7.55, 27.62], [-1.93, 9.46, 27.58], [-1.98, 7.67, 28.87], [-0.0, 1.9, 7.2], [3.79, 3.8, 8.37], [1.89, 1.9, 8.37], [-5.7, 7.6, 9.52], [0.0, 1.9, 12.11], [0.0, 0.0, 13.26], [1.9, 1.9, 13.26], [-5.7, 7.59, 14.41], [0.0, 1.9, 16.88], [0.0, 0.0, 18.03], [1.9, 1.9, 18.03], [-5.7, 7.59, 19.18], [0.0, 1.9, 21.65], [0.0, 0.0, 22.8], [1.9, 1.9, 22.8], [-5.7, 7.59, 23.95], [-0.06, 1.96, 26.53], [-3.84, 11.34, 27.55], [1.86, 1.88, 27.61], [-5.75, 7.54, 28.62], [-0.0, 5.7, 7.2], [-0.01, 3.8, 8.37], [1.89, 5.7, 8.37], [1.89, 3.8, 9.52], [-0.0, 5.7, 12.11], [0.0, 3.8, 13.26], [-1.9, 1.9, 13.26], [1.9, 3.8, 14.41], [-0.0, 5.7, 16.88], [0.0, 3.8, 18.03], [-1.9, 1.9, 18.03], [1.9, 3.8, 19.18], [-0.0, 5.7, 21.65], [0.0, 3.8, 22.8], [-1.9, 1.9, 22.8], [1.9, 3.8, 23.95], [0.04, 5.74, 26.67], [0.07, 3.82, 27.77], [-1.85, 1.91, 27.89], [1.99, 3.71, 28.87], [-5.26, 5.53, 40.8], [-3.77, 9.55, 40.34], [-5.73, 7.59, 39.81], [-3.36, 7.43, 39.4], [-3.12, 10.2, 38.15], [-4.53, 6.26, 37.71], [-2.65, 8.14, 37.06], [-5.06, 8.26, 36.51], [-5.29, 5.56, 35.44], [-3.87, 9.45, 34.84], [-5.79, 7.53, 34.2], [-3.36, 7.44, 33.7], [-3.17, 10.15, 32.45], [-4.57, 6.21, 32.16], [-2.66, 7.98, 31.35], [-5.06, 8.27, 31.12], [-0.2, 0.46, 40.8], [1.29, 4.49, 40.34], [-0.67, 2.52, 39.81], [1.7, 2.37, 39.4], [1.94, 5.14, 38.15], [0.53, 1.2, 37.71], [2.41, 3.07, 37.06], [0.0, 3.2, 36.51], [-0.17, 0.43, 35.43], [1.23, 4.39, 34.91], [-0.68, 2.43, 34.29], [1.71, 2.37, 33.71], [1.91, 5.05, 32.59], [0.48, 1.17, 32.17], [2.28, 3.05, 31.36], [-0.19, 3.17, 31.15], [-2.73, 3.0, 40.8], [-1.24, 7.02, 40.34], [-3.2, 5.06, 39.81], [-0.83, 4.9, 39.4], [-0.59, 7.67, 38.15], [-2.0, 3.73, 37.71], [-0.12, 5.6, 37.06], [-2.53, 5.73, 36.51], [-2.72, 3.01, 35.42], [-1.34, 6.96, 34.91], [-3.3, 5.05, 34.29], [-0.86, 4.87, 33.92], [-0.68, 7.65, 32.6], [-2.12, 3.61, 32.48], [-0.25, 5.5, 31.76], [-2.58, 5.51, 31.13]], "relaxed_positions_A": [[-3.8, 5.7, 7.2], [-0.01, 7.6, 8.37], [-1.9, 5.7, 8.37], [-1.9, 3.8, 9.52], [-3.8, 5.7, 12.11], [-3.8, 3.8, 13.26], [-1.9, 5.7, 13.26], [-1.9, 3.8, 14.41], [-3.8, 5.7, 16.88], [-3.8, 3.8, 18.03], [-1.9, 5.7, 18.03], [-1.9, 3.8, 19.18], [-3.8, 5.7, 21.65], [-3.8, 3.8, 22.8], [-1.9, 5.7, 22.8], [-1.9, 3.8, 23.95], [-3.72, 5.63, 26.5], [-3.81, 3.82, 27.79], [-1.87, 5.75, 27.69], [-1.87, 3.83, 28.94], [-3.8, 9.5, 7.2], [-3.8, 7.6, 8.37], [-1.9, 9.5, 8.37], [-1.9, 7.6, 9.52], [-3.8, 9.49, 12.11], [-3.8, 7.59, 13.26], [-5.7, 5.7, 13.26], [-1.9, 7.59, 14.41], [-3.8, 9.49, 16.88], [-3.8, 7.59, 18.03], [-5.7, 5.7, 18.03], [-1.9, 7.59, 19.18], [-3.8, 9.49, 21.65], [-3.8, 7.59, 22.8], [-5.7, 5.7, 22.8], [-1.9, 7.59, 23.95], [-3.82, 9.47, 26.37], [-3.81, 7.58, 27.54], [-1.93, 9.48, 27.55], [-1.97, 7.67, 28.83], [-0.0, 1.9, 7.2], [3.79, 3.8, 8.37], [1.89, 1.9, 8.37], [-5.7, 7.6, 9.52], [0.0, 1.9, 12.11], [0.0, 0.0, 13.26], [1.9, 1.9, 13.26], [-5.7, 7.59, 14.41], [0.0, 1.9, 16.88], [0.0, 0.0, 18.03], [1.9, 1.9, 18.03], [-5.7, 7.59, 19.18], [0.0, 1.9, 21.65], [0.0, 0.0, 22.8], [1.9, 1.9, 22.8], [-5.7, 7.59, 23.95], [-0.07, 1.98, 26.5], [-3.82, 11.37, 27.55], [1.88, 1.88, 27.54], [-5.72, 7.57, 28.57], [-0.0, 5.7, 7.2], [-0.01, 3.8, 8.37], [1.89, 5.7, 8.37], [1.89, 3.8, 9.52], [0.0, 5.7, 12.11], [0.0, 3.8, 13.26], [-1.9, 1.9, 13.26], [1.9, 3.8, 14.41], [0.0, 5.7, 16.88], [0.0, 3.8, 18.03], [-1.9, 1.9, 18.03], [1.9, 3.8, 19.18], [0.0, 5.7, 21.65], [0.0, 3.8, 22.8], [-1.9, 1.9, 22.8], [1.9, 3.8, 23.95], [0.03, 5.73, 26.61], [0.06, 3.83, 27.69], [-1.87, 1.89, 27.79], [1.97, 3.73, 28.83], [-5.25, 5.53, 40.79], [-3.76, 9.55, 40.33], [-5.73, 7.59, 39.8], [-3.35, 7.43, 39.39], [-3.11, 10.2, 38.14], [-4.52, 6.26, 37.71], [-2.65, 8.14, 37.05], [-5.05, 8.26, 36.5], [-5.28, 5.56, 35.43], [-3.87, 9.44, 34.78], [-5.79, 7.52, 34.2], [-3.35, 7.42, 33.66], [-3.16, 10.15, 32.42], [-4.57, 6.22, 32.13], [-2.66, 7.98, 31.33], [-5.02, 8.29, 31.07], [-0.19, 0.46, 40.79], [1.3, 4.49, 40.33], [-0.66, 2.52, 39.8], [1.71, 2.37, 39.39], [1.95, 5.14, 38.14], [0.54, 1.2, 37.71], [2.42, 3.07, 37.05], [0.01, 3.2, 36.5], [-0.16, 0.44, 35.43], [1.23, 4.36, 34.89], [-0.69, 2.42, 34.29], [1.7, 2.37, 33.66], [1.93, 5.05, 32.56], [0.5, 1.15, 32.13], [2.26, 3.06, 31.33], [-0.22, 3.15, 31.1], [-2.72, 2.99, 40.79], [-1.23, 7.02, 40.33], [-3.19, 5.06, 39.8], [-0.82, 4.9, 39.39], [-0.58, 7.67, 38.14], [-1.99, 3.73, 37.71], [-0.12, 5.6, 37.05], [-2.52, 5.73, 36.5], [-2.71, 3.01, 35.41], [-1.36, 6.95, 34.89], [-3.29, 5.03, 34.29], [-0.84, 4.88, 33.89], [-0.66, 7.65, 32.56], [-2.11, 3.6, 32.49], [-0.22, 5.5, 31.74], [-2.57, 5.49, 31.1]], "largest_force_eV_per_A": 0.037}, "notes_on_the_results": {"warnings": ["r²SCAN all but closes SnO's gap, so its edges are less sure.", "The Fermi level has reached r²SCAN's own conduction band, whose carriers hold it back, so the barriers are less sure. The edges are read just behind the relaxed atoms.", "A negative barrier's size isn't reliable, since the edges were corrected after the charge had settled, and the k-mesh misses the band's extremum. It means that there is little or no barrier, and that the other is about the gap."]}, "run_times": ["structure search with the learned potential PET-MAD and D3 (128 atoms): 303 s on 16 vCPUs (AMD EPYC).", "r²SCAN+rVV10 potentials and edges of a bulk crystal in our DFT code (4 atoms): 7 s on 16 vCPUs (Intel Xeon).", "HSE06 band edges of a bulk crystal in our DFT code (4 atoms): 8 s on 16 vCPUs (AMD EPYC).", "r²SCAN+rVV10 relaxation of a slab in our DFT code, 3 runs (48 to 128 atoms): 68 to 376 s each on 16 vCPUs (AMD EPYC).", "r²SCAN+rVV10 single point of a slab in our DFT code (128 atoms): 340 s on 60 vCPUs (Intel Xeon).", "r²SCAN+rVV10 single point of a slab in our DFT code, 2 runs (48 to 80 atoms): 90 to 151 s each on 16 vCPUs (AMD EPYC)."]}